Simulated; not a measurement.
{"material": "Fd-3m TiW(111) [bcc (111)] on I4/mmm Sm₂O₂Te(103)", "family": "metals on semiconductors and insulators", "design": {"substrate": "Sm2O2Te", "film": "TiW", "fit": 1}, "method": "One abrupt interface between two stoichiometric slabs in vacuum, at 0 K, with the film strained to the substrate. Indices are on the axes of each space group's standard setting. Each crystal was relaxed beforehand in r²SCAN+rVV10 in VASP. The learned potential PET-MAD ranked its faces and endings, and with D3 chose the arrangement, and but for magnetic metals and some other magnets set the film's thinning and inner displacements and each slab's far face, which DFT holds as they are. r²SCAN+rVV10 in our DFT code (PAW, 480 eV, dipole correction) relaxed up to 6 Å on each side of the interface, and the same atoms of each slab alone, for up to three pairs of endings. The values are those of the pair with the highest work of separation less the cost of its two cuts, which is the potential's less what the bare slabs gain in DFT. Band edges are those of the unstrained bulk crystals in HSE06, plus any spin–orbit shift from r²SCAN in VASP, lined up by the atoms' potentials in each slab's middle, and followed to the interface along any field there.", "check_against_measurements": {"summary": "The barriers were compared with published measurements on 249 pairs, whatever face was measured and with a pair's two barriers related by its measured gap, and were 0.45 eV off for electrons and 0.53 for holes (root mean square), with the largest misses on wide gaps. Their differences between two substrates under one metal beat predicting none, though for electrons only narrowly without the gaps of over 5 eV, but those between two metals on one substrate didn't: they were 0.44 eV off against 0.38, though 70% of those measured at 0.2 eV or more had the right sign. The works were compared with those of 62 pairs, mostly from liquid drops on ceramics or glass and then raised by 28% (the median by which the solid metals' calculated surface energies exceed their liquids' measured surface tensions), and were 0.76 J/m² too high on average, most of all on nitrides, SiC and diamond, and their differences were worse than predicting none (1.04 against 0.54 J/m²). The dipole is unchecked. Where two metals' barriers were calculated to differ by 0.65 eV or more, the measured difference was typically a third of that, so a ranking of metals is the calculation's, and may not hold in real contacts. The 25 electron barriers that were calculated at 0.6 eV or less, with 1.5 eV or more for holes, were 0.5 eV too low on average. About a fifth of the library was added after this comparison: most of its magnets, ordered alloys and semimetals, every crystal of over 24 atoms, and those with Pr, Nd or a noble gas. Eleven electron barriers with those metals, seven of them Cr's, were then 0.77 eV off, or 0.43 without Cr on BN, which was 2.2 eV too low. Three more were stopped unfinished.", "properties": {"electron barrier": {"bar": "missed, with an error in a change of substrate of 0.63 eV, against a bar of 0.40 and 1.31 for predicting no change", "least_change_taken_as_resolved": "0.65 eV"}, "hole barrier": {"bar": "missed, with an error in a change of substrate of 0.80 eV, against a bar of 0.40 and 1.71 for predicting no change", "least_change_taken_as_resolved": "0.8 eV"}}, "failed": {"a barrier's change between two metals on one substrate": "an error of 0.44 eV, against a bar of 0.40 and 0.38 for predicting no change", "work of separation": "an error in a change of 1.04 J/m², against a bar of 0.45 and 0.54 for predicting no change"}}, "known_limit": "Against measurements of liquid metals on crystals with a gap, this method's works of separation did worse than predicting no change. They are those of ideal, clean faces, and can be many times the measured ones, above all on diamond, SiC and nitrides. Where our DFT code holds a lanthanide's 4f shell in the core, it uses pslibrary's PAW files with an added f projector. That projector was set by agreement with VASP, so a repeat in VASP isn't wholly independent.", "warnings": ["Under this face, TiW's ordered cell has planes with unlike shares of Ti and W, where a random alloy's are alike. So its bare levels and the values belong to this ordering and ending, and needn't be the alloy's.", "The 4f electrons of Sm are held in the core, as for a trivalent atom, by pslibrary's PAW files with an added f projector that was set by agreement with VASP.", "TiW is a small ordered cell, which stands for a crystal whose mixed atoms are usually disordered.", "Nothing tests how far the two crystals would react in time, or whether this interface could be grown. Other faces, endings or oxygen contents can give very different values."], "substrate": {"formula": "Sm2O2Te", "space_group": "I4/mmm", "lattice_lengths_A": [3.991, 3.991, 12.676], "face": "(103)", "cells_in_the_ending": 1, "outer_planes_before_relaxing": "O, Sm₂Te at 0.7 Å, O at 1.5 Å, O at 2.9 Å", "on_the_relaxed_bare_face": "each element's outermost atom lies at a depth of 0.0 Å for O, 0.7 Å for Te and 0.7 Å for Sm", "hse06_gap_eV": 2.03, "r2scan_rvv10_gap_without_spin_orbit_coupling_eV": 1.81, "spin_orbit_coupling_included": true, "bare_ionisation_energy_eV": 4.52, "bare_electron_affinity_eV": 2.49}, "film": {"formula": "TiW", "space_group": "Fd-3m", "lattice_lengths_A": [6.341, 6.341, 6.341], "face": "(111)", "cells_in_the_ending": 1, "outer_planes_before_relaxing": "Ti, W at 0.9 Å, W at 1.8 Å, Ti at 2.7 Å", "on_the_relaxed_bare_face": "each element's outermost atom lies at a depth of 0.0 Å for Ti and 1.0 Å for W", "note": "The lattice lengths are the unstrained crystal's, and the bare levels the strained film's.", "bare_work_function_eV": 3.26}, "fit": "6 cells of TiW(111) on 3 of Sm₂O₂Te(103), with [01-1] along [3-1-1], in 104.4 Å² and 201 atoms; the film is strained by +1.9% and −1.9% in the plane and +0.1% along its normal", "values": {"electron_barrier_eV": 0.47, "hole_barrier_eV": 1.56, "work_of_separation_J_per_m2": 1.83, "shortest_distance_across_A": 1.91, "interface_dipole_eV": 0.3}, "standard_errors": {}, "definitions": {"electron_barrier_eV": "The substrate's conduction edge less the Fermi level.", "hole_barrier_eV": "The Fermi level less the substrate's valence edge.", "work_of_separation_J_per_m2": "The energy to part the interface into two relaxed slabs, with the film still strained.", "shortest_distance_across_A": "The shortest distance between an atom of the substrate and one of the film.", "interface_dipole_eV": "How far joining raises the film's levels against the substrate's, from where a common vacuum level puts them."}, "search": ["the learned potential PET-MAD, with D3's dispersion, relaxed 48 placings of 3 pairs of endings, and has a work of separation of 2.02 J/m² for this one", "Sm₂O₂Te ends, before relaxing and in one cell of its face, in O, Sm₂Te at 0.7 Å, O at 1.5 Å, O at 2.9 Å", "TiW ends, before relaxing and in one cell of its face, in Ti, W at 0.9 Å, W at 1.8 Å, Ti at 2.7 Å", "TiW's indices are on its ordered cell's axes, and its (111) is the (111) face of its parent bcc", "the potential has no spin, and was given Y in place of Sm"], "other_endings": ["in the same DFT with TiW ending in Ti, Ti at 0.9 Å, W at 1.8 Å, W at 2.7 Å, which ranks 0.13 J/m² behind: electron barrier 0.38 eV, hole barrier 1.64 eV, dipole +0.55 eV and work of separation 1.83 J/m², with a bare work function of 3.43 eV for TiW and Ti–O nearest across (its joined cell's furthest atom, of Ti, moved 0.79 Å)", "in the same DFT with TiW ending in W, W at 0.9 Å, Ti at 1.8 Å, Ti at 2.7 Å, which ranks 0.20 J/m² behind: electron barrier 0.61 eV, hole barrier 1.41 eV, dipole +1.36 eV and work of separation 1.88 J/m², with a bare work function of 4.46 eV for TiW and W–O nearest across (its joined cell's furthest atom, of Te, moved 0.54 Å)"], "bonding": "shortest distance across 1.91 Å (Ti–O, the film's atom first); contacts within 1.17 times their covalent radii and 0.7 Å of both atoms' shortest: Ti–O 2.9 per nm² at 1.91–1.96 Å, Ti–Te 2.9 per nm² at 2.77–2.87 Å, W–Te 1.0 per nm² at 2.98 Å, Ti–Sm 1.0 per nm² at 3.06 Å, W–Sm 2.9 per nm² at 3.77–3.97 Å", "structure": {"cell_A": [[1.996, 8.719, 0.0], [-11.974, 0.0, 0.0], [0.0, 0.0, 48.0]], "symbols": "O Sm Te Sm O O Sm Te Sm O O Sm Te Sm O O Sm Te Sm O O Sm Te Sm O O Sm Te Sm O O Sm Te Sm O O Sm Te Sm O O Sm Te Sm O O Sm Te Sm O O Sm Te Sm O O Sm Te Sm O O Sm Te Sm O O Sm Te Sm O O Sm Te Sm O O Sm Te Sm O O Sm Te Sm O O Sm Te Sm O O Sm Te Sm O O Sm Te Sm O O Sm Te Sm O Ti W W Ti Ti W W Ti Ti W W Ti Ti W W Ti Ti W W Ti Ti W W Ti Ti W W Ti Ti W W Ti Ti W W Ti Ti W W Ti Ti W W Ti Ti W W Ti Ti W W Ti Ti W W Ti Ti W W Ti Ti W W Ti Ti W W Ti Ti W W Ti Ti W W Ti Ti W W Ti Ti W W Ti Ti W W Ti Ti W W Ti Ti W W Ti", "substrate_atoms": 105, "positions_from_the_learned_potential_A": [[-5.99, 3.95, 7.17], [-5.99, 1.82, 7.89], [-6.0, 7.8, 7.77], [-7.98, 4.7, 7.87], [-7.98, 2.62, 8.53], [-5.99, 1.35, 10.0], [-7.99, 7.88, 10.52], [-5.98, 5.0, 10.57], [-7.98, 2.07, 10.73], [-5.99, 8.67, 11.32], [-7.98, 7.29, 12.67], [-7.98, 5.09, 13.34], [-5.99, 2.25, 13.39], [-5.99, 8.12, 13.45], [-5.99, 5.92, 14.12], [-7.98, 4.55, 15.57], [-7.98, 2.35, 16.24], [-7.98, 8.22, 16.3], [-5.99, 5.38, 16.35], [-5.99, 3.18, 17.02], [-7.98, 1.81, 18.47], [-5.99, 8.33, 19.14], [-7.98, 5.48, 19.2], [-5.99, 2.63, 19.25], [-5.99, 0.44, 19.92], [-6.0, 7.79, 21.29], [-6.0, 5.66, 21.93], [-7.95, 2.76, 22.04], [-7.98, 8.55, 22.02], [-8.0, 6.4, 22.72], [-5.95, 5.14, 24.11], [-5.8, 3.04, 24.81], [-8.05, 0.03, 24.64], [-7.95, 5.86, 24.9], [-7.84, 3.63, 25.44], [-1.99, 3.95, 7.17], [-2.0, 1.82, 7.89], [-2.01, 7.8, 7.77], [-3.99, 4.7, 7.87], [-3.99, 2.62, 8.53], [-2.0, 1.35, 10.0], [-3.99, 7.88, 10.52], [-1.99, 5.0, 10.57], [-3.99, 2.07, 10.73], [-2.0, 8.67, 11.32], [-3.99, 7.29, 12.67], [-3.99, 5.09, 13.34], [-2.0, 2.25, 13.39], [-2.0, 8.12, 13.45], [-2.0, 5.92, 14.12], [-3.99, 4.55, 15.57], [-3.99, 2.35, 16.24], [-3.99, 8.22, 16.3], [-2.0, 5.38, 16.35], [-2.0, 3.18, 17.02], [-3.99, 1.81, 18.47], [-2.0, 8.33, 19.14], [-3.99, 5.48, 19.2], [-2.0, 2.63, 19.25], [-2.0, 0.44, 19.92], [-1.98, 7.8, 21.3], [-2.0, 5.67, 21.91], [-3.99, 2.81, 21.98], [-4.01, 8.61, 22.01], [-3.99, 6.46, 22.63], [-2.02, 5.06, 24.06], [-2.13, 2.87, 24.6], [-4.02, 0.19, 24.61], [-4.02, 6.1, 24.78], [-3.89, 3.92, 25.44], [-9.98, 3.95, 7.17], [-9.98, 1.82, 7.89], [-9.99, 7.8, 7.77], [-0.0, 4.7, 7.87], [0.0, 2.62, 8.53], [-9.98, 1.35, 10.0], [-0.0, 7.88, 10.52], [-9.97, 5.0, 10.57], [-0.0, 2.07, 10.73], [-9.98, 8.67, 11.32], [0.0, 7.29, 12.67], [0.0, 5.09, 13.34], [-9.98, 2.25, 13.39], [-9.98, 8.12, 13.45], [-9.98, 5.92, 14.12], [0.0, 4.55, 15.57], [0.0, 2.35, 16.24], [-0.0, 8.22, 16.3], [-9.98, 5.38, 16.35], [-9.98, 3.18, 17.02], [0.0, 1.81, 18.47], [-9.98, 8.33, 19.14], [-0.0, 5.48, 19.2], [-9.98, 2.63, 19.25], [-9.98, 0.44, 19.92], [-9.98, 7.76, 21.32], [-9.95, 5.63, 21.97], [0.01, 2.58, 22.1], [0.0, 8.53, 22.02], [0.02, 6.38, 22.72], [-9.95, 4.96, 24.15], [-9.83, 2.87, 24.75], [-9.96, 8.42, 25.34], [-0.04, 5.56, 24.81], [-0.06, 3.28, 25.31], [-4.24, 0.54, 40.83], [-5.01, 2.98, 39.83], [-2.46, 2.51, 39.14], [-4.24, 0.57, 38.16], [-5.01, 3.01, 37.22], [-2.46, 2.52, 36.32], [-4.23, 0.59, 35.41], [-5.01, 3.01, 34.5], [-2.46, 2.53, 33.58], [-4.23, 0.59, 32.66], [-5.02, 3.02, 31.76], [-2.46, 2.52, 30.9], [-4.25, 0.56, 29.93], [-5.06, 3.0, 29.01], [-2.41, 2.47, 28.31], [-3.45, 4.46, 27.24], [0.09, 2.0, 40.83], [-0.69, 4.43, 39.83], [-10.11, 3.96, 39.14], [0.09, 2.03, 38.16], [-0.69, 4.46, 37.22], [-10.11, 3.98, 36.32], [0.09, 2.04, 35.41], [-0.69, 4.47, 34.5], [-10.11, 3.98, 33.58], [0.09, 2.04, 32.66], [-0.69, 4.47, 31.76], [-10.13, 4.0, 30.85], [0.11, 2.07, 29.89], [-0.69, 4.52, 29.0], [-10.14, 4.07, 28.22], [1.12, 6.64, 27.41], [-7.56, 3.45, 40.83], [-8.34, 5.89, 39.83], [-5.79, 5.42, 39.14], [-7.56, 3.48, 38.16], [-8.34, 5.91, 37.22], [-5.78, 5.43, 36.32], [-7.56, 3.5, 35.41], [-8.34, 5.92, 34.5], [-5.79, 5.44, 33.58], [-7.56, 3.5, 32.66], [-8.33, 5.94, 31.74], [-5.8, 5.45, 30.81], [-7.59, 3.55, 29.96], [-8.32, 6.03, 28.89], [-5.82, 5.48, 28.15], [-6.46, 8.04, 27.27], [-3.24, 4.9, 40.83], [-4.02, 7.34, 39.83], [-1.47, 6.87, 39.14], [-3.24, 4.93, 38.16], [-4.01, 7.37, 37.22], [-1.46, 6.88, 36.32], [-3.24, 4.95, 35.41], [-4.01, 7.37, 34.5], [-1.46, 6.89, 33.58], [-3.24, 4.95, 32.66], [-4.01, 7.37, 31.73], [-1.47, 6.86, 30.81], [-3.27, 4.96, 29.92], [-4.01, 7.36, 28.9], [-1.5, 6.81, 28.14], [-4.16, 0.58, 27.31], [1.08, 6.35, 40.83], [-1.69, 0.07, 39.83], [-9.12, 8.32, 39.14], [1.09, 6.39, 38.16], [-1.68, 0.1, 37.22], [-9.11, 8.34, 36.32], [1.09, 6.4, 35.41], [-1.68, 0.11, 34.5], [-9.11, 8.34, 33.58], [1.09, 6.4, 32.66], [-1.69, 0.1, 31.76], [-9.09, 8.39, 30.83], [1.12, 6.45, 29.94], [-1.68, 0.09, 29.02], [-9.09, 8.48, 28.08], [-0.01, 2.49, 27.09], [-6.57, 7.81, 40.83], [-9.34, 1.53, 39.83], [-6.79, 1.06, 39.14], [-6.56, 7.84, 38.16], [-9.33, 1.55, 37.22], [-6.78, 1.07, 36.32], [-6.56, 7.86, 35.41], [-9.34, 1.56, 34.5], [-6.78, 1.08, 33.58], [-6.56, 7.86, 32.66], [-9.34, 1.58, 31.74], [-6.78, 1.09, 30.84], [-6.55, 7.9, 29.89], [-9.35, 1.62, 28.94], [-6.74, 1.14, 28.25], [-7.7, 3.57, 27.33]], "relaxed_positions_A": [[-5.99, 3.95, 7.17], [-5.99, 1.82, 7.89], [-6.0, 7.8, 7.77], [-7.98, 4.7, 7.87], [-7.98, 2.62, 8.53], [-5.99, 1.35, 10.0], [-7.99, 7.88, 10.52], [-5.98, 5.0, 10.57], [-7.98, 2.07, 10.73], [-5.99, 8.67, 11.32], [-7.98, 7.29, 12.67], [-7.98, 5.09, 13.34], [-5.99, 2.25, 13.39], [-5.99, 8.12, 13.45], [-5.99, 5.92, 14.12], [-7.98, 4.55, 15.57], [-7.98, 2.35, 16.24], [-7.98, 8.22, 16.3], [-5.99, 5.38, 16.35], [-5.99, 3.18, 17.02], [-7.98, 1.81, 18.47], [-5.99, 8.33, 19.14], [-7.98, 5.48, 19.2], [-5.99, 2.63, 19.25], [-5.99, 0.44, 19.92], [-6.0, 7.78, 21.35], [-6.0, 5.59, 22.05], [-7.96, 2.77, 22.1], [-7.98, 8.59, 22.14], [-8.0, 6.41, 22.86], [-5.94, 5.09, 24.28], [-5.81, 2.95, 25.08], [-8.02, 0.04, 24.81], [-7.96, 5.89, 25.13], [-7.86, 3.62, 25.7], [-1.99, 3.95, 7.17], [-2.0, 1.82, 7.89], [-2.01, 7.8, 7.77], [-3.99, 4.7, 7.87], [-3.99, 2.62, 8.53], [-2.0, 1.35, 10.0], [-3.99, 7.88, 10.52], [-1.99, 5.0, 10.57], [-3.99, 2.07, 10.73], [-2.0, 8.67, 11.32], [-3.99, 7.29, 12.67], [-3.99, 5.09, 13.34], [-2.0, 2.25, 13.39], [-2.0, 8.12, 13.45], [-2.0, 5.92, 14.12], [-3.99, 4.55, 15.57], [-3.99, 2.35, 16.24], [-3.99, 8.22, 16.3], [-2.0, 5.38, 16.35], [-2.0, 3.18, 17.02], [-3.99, 1.81, 18.47], [-2.0, 8.33, 19.14], [-3.99, 5.48, 19.2], [-2.0, 2.63, 19.25], [-2.0, 0.44, 19.92], [-1.98, 7.79, 21.36], [-1.99, 5.6, 22.03], [-3.97, 2.8, 22.06], [-4.0, 8.65, 22.13], [-3.98, 6.46, 22.77], [-2.02, 5.04, 24.25], [-2.12, 2.8, 24.84], [-4.0, 0.13, 24.78], [-4.01, 6.13, 25.0], [-3.87, 3.93, 25.72], [-9.98, 3.95, 7.17], [-9.98, 1.82, 7.89], [-9.99, 7.8, 7.77], [-0.0, 4.7, 7.87], [0.0, 2.62, 8.53], [-9.98, 1.35, 10.0], [-0.0, 7.88, 10.52], [-9.97, 5.0, 10.57], [-0.0, 2.07, 10.73], [-9.98, 8.67, 11.32], [0.0, 7.29, 12.67], [0.0, 5.09, 13.34], [-9.98, 2.25, 13.39], [-9.98, 8.12, 13.45], [-9.98, 5.92, 14.12], [0.0, 4.55, 15.57], [0.0, 2.35, 16.24], [0.0, 8.22, 16.3], [-9.98, 5.38, 16.35], [-9.98, 3.18, 17.02], [0.0, 1.81, 18.47], [-9.98, 8.33, 19.14], [0.0, 5.48, 19.2], [-9.98, 2.63, 19.25], [-9.98, 0.44, 19.92], [-9.98, 7.76, 21.39], [-9.96, 5.56, 22.09], [0.01, 2.61, 22.21], [0.0, 8.57, 22.13], [0.02, 6.39, 22.88], [-9.96, 4.93, 24.32], [-9.86, 2.8, 25.0], [-9.96, 8.48, 25.56], [-0.05, 5.63, 25.09], [-0.07, 3.28, 25.6], [-4.26, 0.57, 41.13], [-5.04, 3.01, 40.13], [-2.49, 2.54, 39.43], [-4.26, 0.6, 38.46], [-5.03, 3.04, 37.51], [-2.48, 2.55, 36.62], [-4.26, 0.62, 35.71], [-5.03, 3.04, 34.79], [-2.48, 2.56, 33.88], [-4.26, 0.62, 32.96], [-5.04, 3.03, 32.05], [-2.48, 2.52, 31.18], [-4.27, 0.55, 30.21], [-5.11, 3.0, 29.26], [-2.47, 2.45, 28.59], [-3.5, 4.48, 27.54], [0.06, 2.02, 41.13], [-0.71, 4.46, 40.13], [-10.14, 3.99, 39.43], [0.07, 2.06, 38.46], [-0.71, 4.49, 37.51], [-10.13, 4.01, 36.62], [0.07, 2.07, 35.71], [-0.71, 4.5, 34.79], [-10.13, 4.01, 33.88], [0.07, 2.07, 32.96], [-0.72, 4.48, 32.06], [-10.15, 4.02, 31.15], [0.07, 2.08, 30.16], [-0.73, 4.52, 29.27], [-10.17, 4.12, 28.53], [1.17, 6.73, 27.68], [-7.59, 3.48, 41.13], [-8.36, 5.91, 40.13], [-5.81, 5.44, 39.43], [-7.58, 3.51, 38.46], [-8.36, 5.94, 37.51], [-5.81, 5.46, 36.62], [-7.58, 3.53, 35.71], [-8.36, 5.95, 34.79], [-5.81, 5.46, 33.88], [-7.58, 3.53, 32.96], [-8.35, 5.96, 32.05], [-5.82, 5.47, 31.12], [-7.64, 3.56, 30.25], [-8.34, 6.04, 29.2], [-5.85, 5.5, 28.46], [-6.33, 8.11, 27.5], [-3.26, 4.93, 41.13], [-4.04, 7.37, 40.13], [-1.49, 6.9, 39.43], [-3.26, 4.96, 38.46], [-4.03, 7.39, 37.51], [-1.48, 6.91, 36.62], [-3.26, 4.98, 35.71], [-4.04, 7.4, 34.79], [-1.49, 6.92, 33.88], [-3.26, 4.98, 32.96], [-4.04, 7.38, 32.04], [-1.5, 6.87, 31.13], [-3.3, 4.93, 30.21], [-4.03, 7.34, 29.21], [-1.5, 6.81, 28.48], [-4.13, 0.38, 27.53], [1.06, 6.38, 41.13], [-1.71, 0.1, 40.13], [-9.14, 8.35, 39.43], [1.06, 6.42, 38.46], [-1.71, 0.13, 37.51], [-9.13, 8.37, 36.62], [1.06, 6.43, 35.71], [-1.71, 0.14, 34.79], [-9.14, 8.37, 33.88], [1.06, 6.43, 32.96], [-1.7, 0.12, 32.05], [-9.1, 8.4, 31.14], [1.12, 6.47, 30.24], [-1.72, 0.11, 29.29], [-9.04, 8.53, 28.4], [-0.05, 2.48, 27.39], [-6.59, 7.84, 41.13], [-9.36, 1.56, 40.13], [-6.81, 1.09, 39.43], [-6.59, 7.87, 38.46], [-9.36, 1.58, 37.51], [-6.81, 1.1, 36.62], [-6.59, 7.89, 35.71], [-9.36, 1.59, 34.79], [-6.81, 1.11, 33.88], [-6.59, 7.89, 32.96], [-9.35, 1.59, 32.04], [-6.8, 1.1, 31.13], [-6.58, 7.93, 30.18], [-9.38, 1.64, 29.22], [-6.75, 1.13, 28.56], [-7.73, 3.61, 27.61]], "largest_force_eV_per_A": 0.072}, "run_times": ["structure search with the learned potential PET-MAD and D3 (201 atoms): 399 s on 16 vCPUs (AMD EPYC).", "r²SCAN+rVV10 potentials and edges of a bulk crystal in our DFT code (5 atoms): 14 s on 16 vCPUs (Intel Xeon).", "HSE06 band edges of a bulk crystal in our DFT code (5 atoms): 119 s on 16 vCPUs (AMD EPYC).", "r²SCAN+rVV10 relaxation of a slab in our DFT code, 7 runs (96 to 201 atoms): 100 to 2,604 s each on 16 vCPUs (AMD EPYC).", "r²SCAN+rVV10 single point of a slab in our DFT code, 3 runs (201 atoms): 454 to 813 s each on 60 vCPUs (AMD EPYC, Intel Xeon).", "r²SCAN+rVV10 single point of a slab in our DFT code, 4 runs (96 to 105 atoms): 175 to 387 s each on 16 vCPUs (AMD EPYC, Intel Xeon)."]}